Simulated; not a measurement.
{"series": "Paramagnetic pairs with Hf on a site of Si in β-Si₃N₄, at the charge -2", "what_changes": "its partner (a small v is a vacancy)", "about": "These values are gathered from the members' own records, and the series may have further members that aren't given here. A pair of members is compared in the methods that have both. The methods disagree on it if two put it in opposite orders, each by more than any stated margin, and it's otherwise too close to tell if one is within that margin. Signs are counted likewise. A percentage is null where the mean size is within the margin. Agreement between methods doesn't show that they're right.", "quantities": [{"quantity": "the principal hyperfine coupling of ¹⁴N, for the shell and along the axis where it's largest in HSE06, in MHz", "methods_and_checks": ["These are calculated by DFT in VASP, in HSE06, a dielectric-dependent PBE0, r²SCAN and PBEsol, all at HSE06's static structure, with no spin–orbit coupling. Even in the hybrids, a small isotropic part can be off by tens of per cent or more for that reason, as each record's tests on radicals show. Each cell has one k-point. For the same spin density a coupling goes as 1/S. Against measured couplings, HSE06's median error in size was 7% for nuclei other than transition-metal guests' own, which passed our check, and 39% for those, which missed it: d³ and d⁵ ions were too small, and the d⁷ and d⁸ ions of Co, Ni and Cu too large."], "members": [{"member": "Si_N, S = 1/2", "note": "on site 2 of N's 2 kinds (3 Si at a mean 1.74 Å in the crystal)", "HSE06": 24.7, "DD-PBE0": 24.8, "r²SCAN": 25.9, "PBEsol": 20.3}, {"member": "v_N, S = 1/2", "note": "on site 2 of N's 2 kinds (3 Si at a mean 1.74 Å in the crystal)", "HSE06": 11.3, "DD-PBE0": 11.3, "r²SCAN": 12.8, "PBEsol": 11.5}], "agreement": {"margin": 1.0, "all methods": {"on_each_member's_sign": {"agree": 2, "disagree": 0}, "on_each_pair's_order": {"agree": 1, "disagree": 0}}, "DD-PBE0 against HSE06": {"on_each_member's_sign": {"agree": 2, "disagree": 0}, "on_each_pair's_order": {"agree": 1, "disagree": 0}, "mean_difference": 0.05, "mean_absolute_difference_as_percent_of_the_mean_size": 0.3, "mean_absolute_difference_in_changes_between_members_as_percent_of_their_mean_size": 0.7}, "r²SCAN against HSE06": {"on_each_member's_sign": {"agree": 2, "disagree": 0}, "on_each_pair's_order": {"agree": 1, "disagree": 0}, "mean_difference": 1.35, "mean_absolute_difference_as_percent_of_the_mean_size": 7.5, "mean_absolute_difference_in_changes_between_members_as_percent_of_their_mean_size": 2.2}, "PBEsol against HSE06": {"on_each_member's_sign": {"agree": 2, "disagree": 0}, "on_each_pair's_order": {"agree": 1, "disagree": 0}, "mean_difference": -2.1, "mean_absolute_difference_as_percent_of_the_mean_size": 12.8, "mean_absolute_difference_in_changes_between_members_as_percent_of_their_mean_size": 34.3}}}, {"quantity": "the principal hyperfine coupling of ²⁹Si, for the shell and along the axis where it's largest in HSE06, in MHz", "methods_and_checks": ["These are calculated by DFT in VASP, in HSE06, a dielectric-dependent PBE0, r²SCAN and PBEsol, all at HSE06's static structure, with no spin–orbit coupling. Even in the hybrids, a small isotropic part can be off by tens of per cent or more for that reason, as each record's tests on radicals show. Each cell has one k-point. For the same spin density a coupling goes as 1/S. Against measured couplings, HSE06's median error in size was 7% for nuclei other than transition-metal guests' own, which passed our check, and 39% for those, which missed it: d³ and d⁵ ions were too small, and the d⁷ and d⁸ ions of Co, Ni and Cu too large."], "members": [{"member": "Si_N, S = 1/2", "note": "on site 2 of N's 2 kinds (3 Si at a mean 1.74 Å in the crystal)", "HSE06": -101.0, "DD-PBE0": -99.7, "r²SCAN": -124.0, "PBEsol": -98.7}, {"member": "v_N, S = 1/2", "note": "on site 2 of N's 2 kinds (3 Si at a mean 1.74 Å in the crystal)", "HSE06": 64.0, "DD-PBE0": 63.9, "r²SCAN": 62.5, "PBEsol": 48.0}], "agreement": {"margin": 1.0, "all methods": {"on_each_member's_sign": {"agree": 2, "disagree": 0}, "on_each_pair's_order": {"agree": 1, "disagree": 0}}, "DD-PBE0 against HSE06": {"on_each_member's_sign": {"agree": 2, "disagree": 0}, "on_each_pair's_order": {"agree": 1, "disagree": 0}, "mean_difference": 0.6, "mean_absolute_difference_as_percent_of_the_mean_size": 0.8, "mean_absolute_difference_in_changes_between_members_as_percent_of_their_mean_size": 0.8}, "r²SCAN against HSE06": {"on_each_member's_sign": {"agree": 2, "disagree": 0}, "on_each_pair's_order": {"agree": 1, "disagree": 0}, "mean_difference": -12.2, "mean_absolute_difference_as_percent_of_the_mean_size": 14.8, "mean_absolute_difference_in_changes_between_members_as_percent_of_their_mean_size": 13.0}, "PBEsol against HSE06": {"on_each_member's_sign": {"agree": 2, "disagree": 0}, "on_each_pair's_order": {"agree": 1, "disagree": 0}, "mean_difference": -6.85, "mean_absolute_difference_as_percent_of_the_mean_size": 11.1, "mean_absolute_difference_in_changes_between_members_as_percent_of_their_mean_size": 11.1}}}]}